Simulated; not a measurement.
{"series": "Core-level shifts of the host's atoms around a guest on a site of O next to Si on a site of La in hexagonal La₂O₃", "what_changes": "the guest and the charge, and with them at times the shape or the kind of site", "about": "These values are gathered from the members' own records, and the series may have further members that aren't given here. A pair of members is compared in the methods that have both. The methods disagree on it if two put it in opposite orders, each by more than any stated margin, and it's otherwise too close to tell if one is within that margin. Signs are counted likewise. A percentage is null where the mean size is within the margin. Agreement between methods doesn't show that they're right.", "quantities": [{"quantity": "the O 1s shift of any O that is bonded to H, or else of the defect's own O, or else of the one whose bonds it changes most, or if our count of bonds finds none, of the one within 5.5 Å that has the largest initial-state shift, against its own site in the perfect crystal (or, if it's on none, the mean of the sites), in eV", "methods_and_checks": ["Each is a ΔSCF shift in VASP, with a whole core hole, on r²SCAN's structure in a cell of 120 sites, and is positive for a higher binding energy. A small v is a vacancy. This method missed its lab check: r²SCAN's shifts of hosts' atoms were a mean 56% off those measured for the same bonds at surfaces, at interfaces and in films, mostly too large at charged defects and too small at neutral ones, and its shifts of guests were 89% off. That of Si–H in silicon had the wrong sign, and no metal's line was checked."], "members": [{"member": "F_O–Si_La(+2)", "note": "The O is on or near a site of its own, 1.7 Å from the nearest part of the defect, and has 1 Si at 1.65 Å and 3 La at 2.65 to 2.85 Å. The site of O that holds F is of kind 1 of 2, which has 6 La at 2.73 Å in the perfect crystal.", "r²SCAN": 1.31, "HSE06": 1.32, "PBEsol": 1.15}, {"member": "F_O–Si_La(0)", "note": "The O is on or near a site of its own, 1.7 Å from the nearest part of the defect, and has 1 Si at 1.72 Å and 3 La at 2.51 to 2.75 Å. The site of O that holds F is of kind 2 of 2, which has 4 La at 2.37 to 2.45 Å in the perfect crystal.", "r²SCAN": 0.68, "HSE06": 0.67, "PBEsol": 0.6}, {"member": "N_O–Si_La(+2)", "note": "The O is on or near a site of its own, 1.5 Å from the nearest part of the defect, and has 1 N at 1.54 Å and 5 La at 2.62 to 2.94 Å. The empty site of O is of kind 2 of 2, which has 4 La at 2.37 to 2.45 Å in the perfect crystal.", "r²SCAN": 2.36, "HSE06": 2.38, "PBEsol": 2.31}, {"member": "N_O–Si_La(-2)", "note": "The O is on or near a site of its own, 1.8 Å from the nearest part of the defect, and has 1 Si at 1.76 Å and 3 La at 2.51 to 2.71 Å. The site of O that holds N is of kind 1 of 2, which has 6 La at 2.73 Å in the perfect crystal. Another O's initial-state shift in r²SCAN is the other way, -0.58 eV against this one's +0.20.", "r²SCAN": 0.29, "HSE06": 0.25, "PBEsol": 0.25}, {"member": "N_O–Si_La(0)", "note": "The O is on or near a site of its own, 1.7 Å from the nearest part of the defect, and has 1 Si at 1.68 Å and 3 La at 2.64 to 2.73 Å. The site of O that holds N is of kind 2 of 2, which has 4 La at 2.37 to 2.45 Å in the perfect crystal.", "r²SCAN": 0.81, "HSE06": 0.81, "PBEsol": 0.7}], "agreement": {"margin": 0.1, "all methods": {"on_each_member's_sign": {"agree": 5, "disagree": 0}, "on_each_pair's_order": {"agree": 9, "disagree": 0, "too_close_to_tell": 1}}, "HSE06 against r²SCAN": {"on_each_member's_sign": {"agree": 5, "disagree": 0}, "on_each_pair's_order": {"agree": 10, "disagree": 0}, "mean_difference": -0.004, "mean_absolute_difference_as_percent_of_the_mean_size": 1.5, "mean_absolute_difference_in_changes_between_members_as_percent_of_their_mean_size": 2.9}, "PBEsol against r²SCAN": {"on_each_member's_sign": {"agree": 5, "disagree": 0}, "on_each_pair's_order": {"agree": 9, "disagree": 0, "too_close_to_tell": 1}, "mean_difference": -0.088, "mean_absolute_difference_as_percent_of_the_mean_size": 8.1, "mean_absolute_difference_in_changes_between_members_as_percent_of_their_mean_size": 6.3}}}]}